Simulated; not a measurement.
{"material": "amorphous Al₃₉Si₃₆Sr₂₅ oxide", "family": "silicate, aluminate and oxynitride glasses", "design": {"Al": 39, "Mg": 0, "Sr": 25, "La": 0, "Y": 0, "Sc": 0, "Ta": 0, "Ti": 0, "nitrogen": 0}, "nominal_atomic_percent": {"Al": 15.26, "Si": 14.09, "Sr": 9.79, "O": 60.86}, "method": "One small cell of this glass, which a learned potential quenched from the melt. r²SCAN in the DFT code relaxed the atoms without spin, in a cell whose volume the potential had set, and HSE06 was run on the result. A gap lies between a cell's highest filled and lowest empty levels at Γ, so tail and defect states count. The formation energy is from the elements' crystals and O₂ and N₂ molecules, with no correction. The quench is many orders of magnitude faster than any real melt's, and the glass has no hydrogen or pores, so a deposited film may be denser or lighter. This composition may crystallise or unmix when it is really melted.", "check_against_measurements": "None of these values has been checked against measurements.", "atoms_in_the_cell": {"Al": 12, "O": 47, "Si": 11, "Sr": 7}, "shows_crystalline_order": false, "formation_energy_ev_per_atom": -3.11, "r2scan_gap_ev": 4.236, "hse06_gap_ev": 5.295, "relaxation": {"converged": true, "steps": 5, "energy_change_ev": -0.073, "largest_force_left_ev_per_angstrom": 0.05}, "structure_from_the_learned_potential": {"cubic_cell_side_angstrom": 10.285, "positions_angstrom": {"Al": [[5.292, 9.198, 5.443], [0.82, 9.077, 0.622], [8.578, 4.718, 1.952], [1.133, 0.295, 4.183], [3.451, 2.842, 0.11], [5.984, 9.348, 8.537], [0.62, 5.109, 7.211], [5.94, 0.984, 1.115], [1.185, 1.722, 9.816], [6.165, 3.563, 3.44], [6.36, 3.834, 0.152], [1.113, 2.557, 2.582]], "O": [[4.979, 7.532, 4.916], [2.38, 1.208, 3.312], [5.785, 4.998, 4.446], [4.611, 6.354, 2.483], [1.531, 3.787, 3.735], [5.818, 7.753, 9.245], [7.605, 9.519, 7.831], [0.616, 5.589, 5.524], [2.032, 2.672, 1.108], [9.53, 3.243, 2.269], [8.335, 6.141, 2.854], [4.155, 6.166, 7.978], [2.839, 1.757, 9.171], [0.357, 1.027, 8.282], [6.79, 6.132, 7.224], [4.805, 9.326, 7.167], [7.661, 2.724, 4.046], [1.155, 6.337, 3.089], [1.872, 8.517, 9.464], [6.605, 1.322, 6.632], [4.235, 0.116, 4.736], [2.116, 8.407, 1.75], [4.771, 2.512, 3.59], [8.891, 5.166, 0.234], [1.148, 8.821, 4.213], [7.639, 3.185, 9.375], [7.65, 1.229, 1.852], [7.041, 9.35, 5.256], [9.162, 0.46, 6.123], [3.394, 4.485, 9.764], [3.137, 5.753, 4.705], [9.393, 4.457, 7.839], [9.981, 8.374, 1.967], [9.691, 8.449, 9.635], [1.456, 0.698, 5.865], [6.884, 4.028, 1.84], [4.734, 0.334, 2.154], [6.233, 0.022, 9.996], [10.086, 1.257, 3.414], [5.182, 2.542, 0.499], [10.193, 2.946, 9.839], [2.174, 4.339, 7.384], [0.53, 0.488, 0.604], [5.995, 5.36, 9.728], [0.839, 6.607, 8.049], [4.723, 3.612, 7.572], [0.528, 8.926, 7.159]], "Si": [[0.575, 8.086, 8.579], [5.784, 6.33, 8.436], [1.0, 7.932, 2.844], [7.595, 0.087, 6.432], [8.638, 1.995, 2.949], [1.595, 5.278, 4.258], [3.579, 4.577, 8.133], [4.633, 6.147, 4.048], [9.105, 3.997, 9.384], [0.301, 0.257, 6.905], [4.045, 1.064, 3.407]], "Sr": [[3.603, 6.922, 0.454], [8.631, 0.744, 9.698], [7.944, 7.472, 0.813], [2.694, 7.664, 6.366], [3.758, 1.471, 6.943], [7.705, 6.887, 5.021], [7.032, 3.65, 6.762]]}}, "structure_relaxed_by_dft": {"cubic_cell_side_angstrom": 10.285, "positions_angstrom": {"Al": [[5.291, 9.184, 5.429], [0.836, 9.073, 0.617], [8.578, 4.721, 1.954], [1.11, 0.297, 4.194], [3.445, 2.846, 0.114], [5.981, 9.358, 8.529], [0.643, 5.101, 7.238], [5.915, 0.995, 1.099], [1.2, 1.703, 9.816], [6.15, 3.569, 3.421], [6.36, 3.839, 0.142], [1.113, 2.565, 2.581]], "O": [[4.975, 7.512, 4.914], [2.368, 1.204, 3.318], [5.781, 4.991, 4.452], [4.574, 6.316, 2.492], [1.509, 3.797, 3.747], [5.843, 7.768, 9.247], [7.593, 9.554, 7.821], [0.613, 5.588, 5.549], [2.032, 2.679, 1.112], [9.527, 3.236, 2.245], [8.341, 6.133, 2.867], [4.18, 6.17, 7.991], [2.851, 1.764, 9.165], [0.353, 0.994, 8.287], [6.798, 6.137, 7.218], [4.805, 9.325, 7.154], [7.65, 2.737, 4.034], [1.139, 6.351, 3.116], [1.871, 8.526, 9.443], [6.579, 1.333, 6.576], [4.25, 0.112, 4.718], [2.121, 8.396, 1.745], [4.765, 2.501, 3.56], [8.921, 5.156, 0.241], [1.138, 8.827, 4.195], [7.646, 3.188, 9.366], [7.629, 1.229, 1.851], [7.039, 9.339, 5.253], [9.149, 0.47, 6.118], [3.407, 4.496, 9.782], [3.122, 5.748, 4.725], [9.408, 4.445, 7.846], [9.985, 8.377, 1.956], [9.687, 8.475, 9.643], [1.441, 0.69, 5.871], [6.884, 4.039, 1.832], [4.7, 0.326, 2.12], [6.22, 0.043, 9.977], [10.059, 1.256, 3.417], [5.183, 2.551, 0.485], [10.199, 2.925, 9.833], [2.21, 4.355, 7.4], [0.548, 0.482, 0.616], [6.023, 5.375, 9.731], [0.833, 6.603, 8.083], [4.755, 3.608, 7.606], [0.491, 8.91, 7.155]], "Si": [[0.56, 8.091, 8.587], [5.812, 6.343, 8.441], [1.0, 7.94, 2.83], [7.578, 0.101, 6.417], [8.623, 2.008, 2.932], [1.578, 5.286, 4.272], [3.611, 4.582, 8.161], [4.615, 6.128, 4.053], [9.116, 3.98, 9.39], [0.282, 0.248, 6.908], [4.039, 1.051, 3.393]], "Sr": [[3.606, 6.935, 0.456], [8.641, 0.732, 9.721], [7.979, 7.445, 0.812], [2.71, 7.641, 6.424], [3.789, 1.498, 6.924], [7.735, 6.892, 5.026], [7.027, 3.648, 6.762]]}}, "run_times": ["a learned potential's quench at 7 K/ps in LAMMPS, 4 melts to a run, 4 runs (396 to 401 atoms): 3,255 to 3,828 s each on 4 vCPUs (AMD EPYC).", "a learned potential's quench of 6 small cells in LAMMPS (79 atoms): 223 s on 4 vCPUs (AMD EPYC).", "r²SCAN relaxation, 6 runs (77 to 79 atoms): 26 to 61 s each on 16 vCPUs (AMD EPYC, Intel Xeon).", "r²SCAN single point, 6 runs (77 to 79 atoms): 9 to 26 s each on 16 vCPUs (Intel Xeon).", "HSE06 single point, 6 runs (77 to 79 atoms): 13 to 35 s each on 16 vCPUs (AMD EPYC, Intel Xeon)."]}